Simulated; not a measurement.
{"material": "P6₃/mmc Re(10-10) on R-3m RbLaS₂(10-14)", "family": "metals on semiconductors and insulators", "design": {"substrate": "RbLaS2", "film": "Re", "fit": 1}, "method": "One abrupt interface between two stoichiometric slabs in vacuum, at 0 K, with the film strained to the substrate. Indices are on the axes of each space group's standard setting. Each crystal was relaxed beforehand in r²SCAN+rVV10 in VASP. The learned potential PET-MAD ranked its faces and endings, and with D3 chose the arrangement, and but for magnetic metals and some other magnets set the film's thinning and inner displacements and each slab's far face, which DFT holds as they are. r²SCAN+rVV10 in our DFT code (PAW, 480 eV, dipole correction) relaxed up to 6 Å on each side of the interface, and the same atoms of each slab alone, for up to three pairs of endings. The values are those of the pair with the highest work of separation less the cost of its two cuts, which is the potential's less what the bare slabs gain in DFT. Band edges are those of the unstrained bulk crystals in HSE06, plus any spin–orbit shift from r²SCAN in VASP, lined up by the atoms' potentials in each slab's middle, and followed to the interface along any field there.", "check_against_measurements": {"summary": "The barriers were compared with published measurements on 249 pairs, whatever face was measured and with a pair's two barriers related by its measured gap, and were 0.45 eV off for electrons and 0.53 for holes (root mean square), with the largest misses on wide gaps. Their differences between two substrates under one metal beat predicting none, though for electrons only narrowly without the gaps of over 5 eV, but those between two metals on one substrate didn't: they were 0.44 eV off against 0.38, though 70% of those measured at 0.2 eV or more had the right sign. The works were compared with those of 62 pairs, mostly from liquid drops on ceramics or glass and then raised by 28% (the median by which the solid metals' calculated surface energies exceed their liquids' measured surface tensions), and were 0.76 J/m² too high on average, most of all on nitrides, SiC and diamond, and their differences were worse than predicting none (1.04 against 0.54 J/m²). The dipole is unchecked. Where two metals' barriers were calculated to differ by 0.65 eV or more, the measured difference was typically a third of that, so a ranking of metals is the calculation's, and may not hold in real contacts. The 25 electron barriers that were calculated at 0.6 eV or less, with 1.5 eV or more for holes, were 0.5 eV too low on average. About a fifth of the library was added after this comparison: most of its magnets, ordered alloys and semimetals, every crystal of over 24 atoms, and those with Pr, Nd or a noble gas. Eleven electron barriers with those metals, seven of them Cr's, were then 0.77 eV off, or 0.43 without Cr on BN, which was 2.2 eV too low. Three more were stopped unfinished.", "properties": {"electron barrier": {"bar": "missed, with an error in a change of substrate of 0.63 eV, against a bar of 0.40 and 1.31 for predicting no change", "least_change_taken_as_resolved": "0.65 eV"}, "hole barrier": {"bar": "missed, with an error in a change of substrate of 0.80 eV, against a bar of 0.40 and 1.71 for predicting no change", "least_change_taken_as_resolved": "0.8 eV"}}, "failed": {"a barrier's change between two metals on one substrate": "an error of 0.44 eV, against a bar of 0.40 and 0.38 for predicting no change", "work of separation": "an error in a change of 1.04 J/m², against a bar of 0.45 and 0.54 for predicting no change"}}, "known_limit": "Against measurements of liquid metals on crystals with a gap, this method's works of separation did worse than predicting no change. They are those of ideal, clean faces, and can be many times the measured ones, above all on diamond, SiC and nitrides. Our DFT code often warns that a k-mesh, which is shifted off Γ, lacks the crystal's symmetry. For 107 bulk crystals with that warning, the HSE06 gaps were within 0.1 eV of VASP's. Its effect on the slabs is untested.", "warnings": ["Nothing tests how far the two crystals would react in time, or whether this interface could be grown. Other faces, endings or oxygen contents can give very different values."], "substrate": {"formula": "RbLaS2", "space_group": "R-3m", "lattice_lengths_A": [4.295, 4.295, 22.82], "face": "(10-14)", "cells_in_the_ending": 1, "outer_planes_before_relaxing": "RbLaS, S at 0.4 Å", "on_the_relaxed_bare_face": "each element's outermost atom lies at a depth of 0.0 Å for Rb, 0.0 Å for S and 0.3 Å for La", "hse06_gap_eV": 3.43, "r2scan_rvv10_gap_without_spin_orbit_coupling_eV": 2.92, "spin_orbit_coupling_included": true, "bare_ionisation_energy_eV": 5.3, "bare_electron_affinity_eV": 1.87}, "film": {"formula": "Re", "space_group": "P6_3/mmc", "lattice_lengths_A": [2.751, 2.751, 4.448], "face": "(10-10)", "cells_in_the_ending": 1, "outer_planes_before_relaxing": "Re, Re at 0.8 Å, Re at 2.4 Å", "note": "The lattice lengths are the unstrained crystal's, and the bare levels the strained film's.", "bare_work_function_eV": 4.85}, "fit": "6 cells of Re(10-10) on 2 of RbLaS₂(10-14), with [1-210] along [1-210], in 78.0 Å² and 108 atoms; the film is strained by +4.1% and +2.1% in the plane and −1.8% along its normal", "values": {"electron_barrier_eV": 0.59, "hole_barrier_eV": 2.84, "work_of_separation_J_per_m2": 1.76, "shortest_distance_across_A": 2.4, "interface_dipole_eV": 2.39}, "standard_errors": {}, "definitions": {"electron_barrier_eV": "The substrate's conduction edge less the Fermi level.", "hole_barrier_eV": "The Fermi level less the substrate's valence edge.", "work_of_separation_J_per_m2": "The energy to part the interface into two relaxed slabs, with the film still strained.", "shortest_distance_across_A": "The shortest distance between an atom of the substrate and one of the film.", "interface_dipole_eV": "How far joining raises the film's levels against the substrate's, from where a common vacuum level puts them."}, "search": ["the learned potential PET-MAD, with D3's dispersion, relaxed 32 placings, and has a work of separation of 1.94 J/m² for this one", "RbLaS₂ ends, before relaxing and in one cell of its face, in RbLaS, S at 0.4 Å", "Re ends, before relaxing and in one cell of its face, in Re, Re at 0.8 Å, Re at 2.4 Å"], "other_endings": [], "bonding": "shortest distance across 2.40 Å (Re–S, the film's atom first); contacts within 1.17 times their covalent radii and 0.7 Å of both atoms' shortest: Re–S 9.0 per nm² at 2.40–2.69 Å, Re–La 2.6 per nm² at 3.10 Å, Re–Rb 5.1 per nm² at 3.46–4.12 Å", "structure": {"cell_A": [[8.591, 0.0, 0.0], [0.0, 9.081, 0.0], [0.0, 0.0, 40.96]], "symbols": "S Rb La S S Rb La S S Rb La S S Rb La S S Rb La S S Rb La S S Rb La S S Rb La S S Rb La S S Rb La S S Rb La S S Rb La S Re Re Re Re Re Re Re Re Re Re Re Re Re Re Re Re Re Re Re Re Re Re Re Re Re Re Re Re Re Re Re Re Re Re Re Re Re Re Re Re Re Re Re Re Re Re Re Re Re Re Re Re Re Re Re Re Re Re Re Re", "substrate_atoms": 48, "positions_from_the_learned_potential_A": [[0.0, 1.54, 6.53], [2.15, 7.98, 6.55], [2.15, 3.35, 6.83], [4.3, 5.35, 6.88], [2.15, 3.54, 9.62], [4.3, 0.94, 9.78], [4.29, 5.53, 9.75], [2.14, 7.47, 9.95], [0.0, 5.57, 12.67], [2.15, 2.99, 12.87], [2.15, 7.53, 12.87], [4.3, 0.4, 13.08], [2.15, 7.6, 15.78], [4.3, 5.02, 15.99], [4.3, 0.48, 15.99], [2.15, 2.43, 16.19], [8.57, 0.55, 18.87], [2.15, 7.0, 18.99], [2.15, 2.5, 19.1], [4.33, 4.42, 19.34], [2.15, 2.43, 22.02], [0.04, 9.0, 21.96], [0.12, 4.5, 22.33], [2.14, 6.55, 22.14], [4.3, 1.54, 6.53], [6.45, 7.98, 6.55], [6.44, 3.35, 6.83], [0.0, 5.35, 6.88], [6.44, 3.54, 9.62], [0.0, 0.94, 9.78], [8.59, 5.53, 9.75], [6.44, 7.47, 9.95], [4.3, 5.57, 12.67], [6.44, 2.99, 12.87], [6.44, 7.53, 12.87], [8.59, 0.4, 13.08], [6.44, 7.6, 15.78], [8.59, 5.02, 15.99], [8.59, 0.48, 15.99], [6.44, 2.43, 16.19], [4.32, 0.55, 18.87], [6.44, 7.01, 19.08], [6.44, 2.5, 19.07], [8.55, 4.42, 19.34], [6.44, 2.42, 22.48], [4.25, 9.0, 21.96], [4.17, 4.5, 22.33], [6.44, 6.08, 23.01], [3.58, 4.62, 34.43], [2.15, 6.89, 33.86], [2.15, 4.62, 32.29], [0.72, 6.89, 31.52], [3.58, 4.62, 29.93], [2.15, 6.9, 29.2], [2.15, 4.61, 27.6], [0.74, 6.87, 26.84], [3.55, 4.59, 25.31], [2.15, 6.77, 24.54], [3.58, 0.07, 34.43], [2.15, 2.35, 33.86], [2.15, 0.08, 32.29], [0.72, 2.35, 31.52], [3.58, 0.08, 29.93], [2.15, 2.34, 29.19], [2.15, 0.07, 27.58], [0.73, 2.35, 26.82], [3.55, 0.11, 25.28], [2.15, 2.43, 24.49], [6.44, 4.62, 34.43], [5.01, 6.89, 33.86], [5.01, 4.62, 32.29], [3.58, 6.89, 31.52], [6.44, 4.62, 29.93], [5.01, 6.9, 29.19], [5.02, 4.62, 27.6], [3.56, 6.88, 26.84], [6.44, 4.63, 25.25], [5.03, 7.02, 24.67], [6.44, 0.07, 34.43], [5.01, 2.35, 33.86], [5.01, 0.08, 32.29], [3.58, 2.35, 31.52], [6.44, 0.08, 29.93], [5.01, 2.34, 29.18], [5.01, 0.09, 27.58], [3.56, 2.34, 26.81], [6.44, 0.09, 25.31], [5.08, 2.3, 24.55], [0.71, 4.62, 34.43], [7.87, 6.89, 33.86], [7.88, 4.62, 32.29], [6.44, 6.89, 31.52], [0.72, 4.62, 29.93], [7.88, 6.9, 29.19], [7.87, 4.62, 27.6], [6.44, 6.83, 26.86], [0.75, 4.59, 25.31], [7.86, 7.02, 24.67], [0.71, 0.07, 34.43], [7.87, 2.35, 33.86], [7.88, 0.08, 32.29], [6.44, 2.35, 31.52], [0.72, 0.08, 29.93], [7.87, 2.34, 29.18], [7.88, 0.09, 27.58], [6.44, 2.43, 26.8], [0.74, 0.12, 25.28], [7.81, 2.29, 24.55]], "relaxed_positions_A": [[0.0, 1.54, 6.53], [2.15, 7.98, 6.55], [2.15, 3.35, 6.83], [4.3, 5.35, 6.88], [2.15, 3.54, 9.62], [4.3, 0.94, 9.78], [4.29, 5.53, 9.75], [2.14, 7.47, 9.95], [0.0, 5.57, 12.67], [2.15, 2.99, 12.87], [2.15, 7.53, 12.87], [4.3, 0.4, 13.08], [2.15, 7.6, 15.78], [4.3, 5.02, 15.99], [4.3, 0.48, 15.99], [2.15, 2.43, 16.19], [8.57, 0.55, 18.85], [2.15, 6.98, 18.99], [2.15, 2.52, 19.12], [4.32, 4.43, 19.34], [2.15, 2.43, 22.01], [0.04, 8.98, 21.93], [0.09, 4.47, 22.33], [2.15, 6.53, 22.12], [4.3, 1.54, 6.53], [6.45, 7.98, 6.55], [6.44, 3.35, 6.83], [0.0, 5.35, 6.88], [6.44, 3.54, 9.62], [0.0, 0.94, 9.78], [8.59, 5.53, 9.75], [6.44, 7.47, 9.95], [4.3, 5.57, 12.67], [6.44, 2.99, 12.87], [6.44, 7.53, 12.87], [8.59, 0.4, 13.08], [6.44, 7.6, 15.78], [8.59, 5.02, 15.99], [8.59, 0.48, 15.99], [6.44, 2.43, 16.19], [4.31, 0.55, 18.85], [6.44, 7.01, 19.12], [6.44, 2.5, 19.12], [8.56, 4.43, 19.34], [6.44, 2.41, 22.41], [4.25, 8.98, 21.93], [4.21, 4.47, 22.33], [6.44, 6.09, 23.02], [3.58, 4.62, 34.46], [2.15, 6.9, 33.89], [2.15, 4.62, 32.32], [0.72, 6.9, 31.55], [3.58, 4.63, 29.96], [2.15, 6.9, 29.22], [2.15, 4.6, 27.62], [0.74, 6.87, 26.88], [3.54, 4.6, 25.36], [2.15, 6.69, 24.52], [3.58, 0.08, 34.46], [2.15, 2.36, 33.89], [2.15, 0.08, 32.32], [0.72, 2.36, 31.55], [3.58, 0.09, 29.96], [2.15, 2.35, 29.21], [2.15, 0.1, 27.63], [0.73, 2.35, 26.84], [3.56, 0.1, 25.31], [2.15, 2.46, 24.49], [6.44, 4.62, 34.46], [5.01, 6.9, 33.89], [5.01, 4.62, 32.32], [3.58, 6.9, 31.55], [6.44, 4.63, 29.96], [5.01, 6.92, 29.21], [5.02, 4.62, 27.63], [3.56, 6.87, 26.88], [6.44, 4.62, 25.27], [5.02, 7.06, 24.69], [6.44, 0.08, 34.46], [5.01, 2.36, 33.89], [5.01, 0.08, 32.32], [3.58, 2.36, 31.55], [6.44, 0.09, 29.96], [5.01, 2.33, 29.2], [5.0, 0.08, 27.63], [3.56, 2.35, 26.84], [6.44, 0.08, 25.41], [5.07, 2.19, 24.58], [0.71, 4.62, 34.46], [7.87, 6.9, 33.89], [7.88, 4.62, 32.32], [6.44, 6.9, 31.55], [0.72, 4.63, 29.96], [7.88, 6.92, 29.21], [7.87, 4.62, 27.63], [6.44, 6.79, 26.89], [0.75, 4.6, 25.36], [7.87, 7.06, 24.69], [0.71, 0.08, 34.46], [7.87, 2.36, 33.89], [7.88, 0.08, 32.32], [6.44, 2.36, 31.55], [0.72, 0.09, 29.96], [7.88, 2.33, 29.2], [7.88, 0.08, 27.63], [6.44, 2.45, 26.83], [0.73, 0.1, 25.31], [7.82, 2.19, 24.58]], "largest_force_eV_per_A": 0.034}, "run_times": ["structure search with the learned potential PET-MAD and D3 (108 atoms): 162 s on 16 vCPUs (AMD EPYC).", "r²SCAN+rVV10 potentials and edges of a bulk crystal in our DFT code (4 atoms): 6 s on 16 vCPUs (AMD EPYC).", "HSE06 band edges of a bulk crystal in our DFT code (4 atoms): 11 s on 16 vCPUs (AMD EPYC).", "r²SCAN+rVV10 relaxation of a slab in our DFT code, 3 runs (48 to 108 atoms): 30 to 359 s each on 16 vCPUs (AMD EPYC, Intel Xeon).", "r²SCAN+rVV10 single point of a slab in our DFT code, 3 runs (48 to 108 atoms): 60 to 262 s each on 16 vCPUs (Intel Xeon)."]}